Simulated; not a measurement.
{"series": "The slip by 1/2[1 -1 1] on (1 1 0) in bcc Nb, by biaxial strain", "what_changes": "the biaxial strain", "about": "These values are gathered from the members' own records, and the series may have further members that aren't given here. A pair of members is compared in the methods that have both. The methods disagree on it if two put it in opposite orders, each by more than any stated margin, and it's otherwise too close to tell if one is within that margin. Signs are counted likewise. A percentage is null where the mean size is within the margin. Agreement between methods doesn't show that they're right.", "quantities": [{"quantity": "the highest energy on the straight path, in mJ/m²", "methods_and_checks": [{"for": ["−2% of biaxial strain", "+2% of biaxial strain"], "about": "r²SCAN relaxed a member in the DFT code, with plane waves and PAW, and any other functional is a single point on that structure, scaled to its own volume but for HSE06 and TASK. The strain lies in the fault's plane, and the crystal is free along the normal. The energy of slip hasn't been checked against measurements. The effect of strain or of carriers hasn't been checked against measurements."}, {"for": ["none"], "about": "r²SCAN relaxed a member in the DFT code, with plane waves and PAW, and any other functional is a single point on that structure, scaled to its own volume but for HSE06 and TASK. The energy of slip hasn't been checked against measurements."}], "members": [{"member": "−2% of biaxial strain", "r2SCAN": 641.0, "PBEsol": 680.0, "RPBE": 611.0, "LDA": 692.0}, {"member": "none", "r2SCAN": 670.0, "PBEsol": 706.0, "RPBE": 633.0, "LDA": 720.0}, {"member": "+2% of biaxial strain", "r2SCAN": 730.0, "PBEsol": 764.0, "RPBE": 680.0, "LDA": 787.0}], "agreement": {"margin": 5.0, "all methods": {"on_each_member's_sign": {"agree": 3, "disagree": 0}, "on_each_pair's_order": {"agree": 3, "disagree": 0}}, "PBEsol against r2SCAN": {"on_each_member's_sign": {"agree": 3, "disagree": 0}, "on_each_pair's_order": {"agree": 3, "disagree": 0}, "mean_difference": 36.3, "mean_absolute_difference_as_percent_of_the_mean_size": 5.3, "mean_absolute_difference_in_changes_between_members_as_percent_of_their_mean_size": 5.6}, "RPBE against r2SCAN": {"on_each_member's_sign": {"agree": 3, "disagree": 0}, "on_each_pair's_order": {"agree": 3, "disagree": 0}, "mean_difference": -39.0, "mean_absolute_difference_as_percent_of_the_mean_size": 5.7, "mean_absolute_difference_in_changes_between_members_as_percent_of_their_mean_size": 22.5}, "LDA against r2SCAN": {"on_each_member's_sign": {"agree": 3, "disagree": 0}, "on_each_pair's_order": {"agree": 3, "disagree": 0}, "mean_difference": 52.7, "mean_absolute_difference_as_percent_of_the_mean_size": 7.7, "mean_absolute_difference_in_changes_between_members_as_percent_of_their_mean_size": 7.9}}}]}